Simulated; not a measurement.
{"series": "Adsorption of MeOH on β-Si₃N₄(0001)", "what_changes": "how the surface is ended", "about": "These values are gathered from the members' own records, and the series may have further members that aren't given here. A pair of members is compared in the methods that have both. The methods disagree on it if two put it in opposite orders, each by more than any stated margin, and it's otherwise too close to tell if one is within that margin. Signs are counted likewise. A percentage is null where the mean size is within the margin. Agreement between methods doesn't show that they're right.", "quantities": [{"quantity": "adsorption energy, in eV", "methods_and_checks": ["Plane-wave PAW DFT, with one adsorbate in a periodic slab's cell. A learned potential proposed the poses, r²SCAN+rVV10 relaxed the best, and the other functionals took its lowest structure, which they relaxed again on metals and left as it was elsewhere, so another form may be lower in them. Each value is for the lowest structure found in which the adsorbate stays whole, counted from the clean slab and the free adsorbate, and is negative for binding. A member that reacted in every start, or in effect in its lowest structure, is missing. Reactions weren't searched for and no barrier was calculated, so a member with no remark on a lower product may be only metastable too. Members can also differ in their cell, as each one's coverage shows, and unlike surfaces in their slab's thickness and in how fully they're ended."], "members": [{"member": "bare β-Si₃N₄(0001)", "note": "0.7 per nm²; H bonded to the surface's Si at 1.71 Å, hydrogen-bonded; counted from a metastable form of the clean slab; the search also met a lower product of a reaction, at -3.98 eV in r²SCAN+rVV10; its class is unchecked against measurements", "r²SCAN+rVV10": -0.85, "rev-vdW-DF2": -0.78, "RPBE-D3": -0.71, "HSE06-D3": -0.79, "ωB97M-V": -0.6}, {"member": "β-Si₃N₄(0001) with 6.0 Cl and 6.0 NH per nm²", "note": "0.7 per nm²; no bond to the surface; its class is unchecked against measurements", "r²SCAN+rVV10": -0.25, "rev-vdW-DF2": -0.21, "RPBE-D3": -0.22, "HSE06-D3": -0.23, "ωB97M-V": -0.26}, {"member": "β-Si₃N₄(0001) with 6.0 F and 6.0 NH per nm²", "note": "0.7 per nm²; hydrogen-bonded; its class is unchecked against measurements", "r²SCAN+rVV10": -0.53, "rev-vdW-DF2": -0.46, "RPBE-D3": -0.45, "HSE06-D3": -0.48, "ωB97M-V": -0.52}, {"member": "β-Si₃N₄(0001) with 6.0 Si–H and 6.0 NH per nm²", "note": "0.7 per nm²; hydrogen-bonded; its class is unchecked against measurements", "r²SCAN+rVV10": -0.5, "rev-vdW-DF2": -0.47, "RPBE-D3": -0.47, "HSE06-D3": -0.5, "ωB97M-V": -0.49}, {"member": "β-Si₃N₄(0001) with 6.0 NH₂ and 6.0 NH per nm²", "note": "0.7 per nm²; hydrogen-bonded; its class is unchecked against measurements", "r²SCAN+rVV10": -0.53, "rev-vdW-DF2": -0.49, "RPBE-D3": -0.53, "HSE06-D3": -0.51, "ωB97M-V": -0.5}, {"member": "β-Si₃N₄(0001) with 6.0 OH and 6.0 NH per nm²", "note": "0.7 per nm²; hydrogen-bonded; counted from a metastable form of the clean slab; its class is unchecked against measurements", "r²SCAN+rVV10": -0.71, "rev-vdW-DF2": -0.67, "RPBE-D3": -0.58, "HSE06-D3": -0.67, "ωB97M-V": -0.67}], "agreement": {"margin": 0.05, "all methods": {"on_each_member's_sign": {"agree": 6, "disagree": 0}, "on_each_pair's_order": {"agree": 10, "disagree": 1, "too_close_to_tell": 4}}, "rev-vdW-DF2 against r²SCAN+rVV10": {"on_each_member's_sign": {"agree": 6, "disagree": 0}, "on_each_pair's_order": {"agree": 12, "disagree": 0, "too_close_to_tell": 3}, "mean_difference": 0.0483, "mean_absolute_difference_as_percent_of_the_mean_size": 8.6, "mean_absolute_difference_in_changes_between_members_as_percent_of_their_mean_size": 8.0}, "RPBE-D3 against r²SCAN+rVV10": {"on_each_member's_sign": {"agree": 6, "disagree": 0}, "on_each_pair's_order": {"agree": 11, "disagree": 0, "too_close_to_tell": 4}, "mean_difference": 0.0683, "mean_absolute_difference_as_percent_of_the_mean_size": 12.2, "mean_absolute_difference_in_changes_between_members_as_percent_of_their_mean_size": 28.9}, "HSE06-D3 against r²SCAN+rVV10": {"on_each_member's_sign": {"agree": 6, "disagree": 0}, "on_each_pair's_order": {"agree": 12, "disagree": 0, "too_close_to_tell": 3}, "mean_difference": 0.0317, "mean_absolute_difference_as_percent_of_the_mean_size": 5.6, "mean_absolute_difference_in_changes_between_members_as_percent_of_their_mean_size": 11.3}, "ωB97M-V against r²SCAN+rVV10": {"on_each_member's_sign": {"agree": 6, "disagree": 0}, "on_each_pair's_order": {"agree": 11, "disagree": 1, "too_close_to_tell": 3}, "mean_difference": 0.055, "mean_absolute_difference_as_percent_of_the_mean_size": 10.4, "mean_absolute_difference_in_changes_between_members_as_percent_of_their_mean_size": 38.8}}}]}